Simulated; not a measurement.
{"series": "On surfaces of ZrF₄, a metal atom takes 1 NH₃", "what_changes": "the face or the site", "about": "These values are gathered from the members' own records, and the series may have further members that aren't given here. A pair of members is compared in the methods that have both. The methods disagree on it if two put it in opposite orders, each by more than any stated margin, and it's otherwise too close to tell if one is within that margin. Signs are counted likewise. A percentage is null where the mean size is within the margin. Agreement between methods doesn't show that they're right.", "quantities": [{"quantity": "the energy to take up the last ligand, in eV", "methods_and_checks": ["A model of a step in thermal atomic layer etching. Materials and reagents are varied systematically, so this pair needn't be a known or workable etch. Each value is the energy of its equation's right side less the left, so a large positive one is a very unfavourable step. What isn't in square brackets is a gas. Each gas is the one written molecule, though some would condense or form dimers, as those of Al and Ga do strongly. Plane-wave PAW DFT, with no zero-point terms. Learned potentials proposed the structures, r²SCAN+rVV10 converged them, and any other method is a single point on those. RPBE has no dispersion term, so can put a state that dispersion binds, as it does a large adsorbed molecule, far too high. This sort of step hasn't been checked against measurements on surfaces. With two or more ligands on the atom, one search alone can miss a far lower form. "], "members": [{"member": "amorphous ZrF₄", "note": "[surface] + NH₃ → [Zr with 1 NH₃]. Its own record lists a doubt.", "r²SCAN+rVV10": -1.5, "HSE06-D3(BJ)": -1.57, "rev-vdW-DF2": -1.33, "RPBE": -0.81}, {"member": "β-ZrF₄(-111)", "note": "[surface] + NH₃ → [Zr with 1 NH₃].", "r²SCAN+rVV10": -1.26, "HSE06-D3(BJ)": -1.17, "rev-vdW-DF2": -1.09, "RPBE": -0.6, "ωB97M-V": -1.22}, {"member": "β-ZrF₄(100)", "note": "[surface] + NH₃ → [Zr with 1 NH₃].", "r²SCAN+rVV10": -1.6, "HSE06-D3(BJ)": -1.52, "rev-vdW-DF2": -1.41, "RPBE": -0.78, "ωB97M-V": -1.59}, {"member": "β-ZrF₄(100) with one added ZrF₄ unit", "note": "[surface] + NH₃ → [Zr with 1 NH₃]. It starts from a rebuilt surface, 0.06 eV below the prepared one in r²SCAN+rVV10, in which the Zr atom has 6 F as neighbours. HSE06-D3(BJ), rev-vdW-DF2 and above all RPBE put the prepared surface below the rebuilt one, which shifts their values wherever only one side is rebuilt. With 1 NH₃, 1 of the surface's own F has gone to a new site, and that state's energy includes this, on which the methods can differ much.", "r²SCAN+rVV10": -1.56, "HSE06-D3(BJ)": -1.63, "rev-vdW-DF2": -1.51, "ωB97M-V": -1.49}]}, {"quantity": "the energy for the atom to leave with its ligands, in eV", "methods_and_checks": ["A model of a step in thermal atomic layer etching. Materials and reagents are varied systematically, so this pair needn't be a known or workable etch. Each value is the energy of its equation's right side less the left, so a large positive one is a very unfavourable step. What isn't in square brackets is a gas. Each gas is the one written molecule, though some would condense or form dimers, as those of Al and Ga do strongly. Plane-wave PAW DFT, with no zero-point terms. Learned potentials proposed the structures, r²SCAN+rVV10 converged them, and any other method is a single point on those. RPBE has no dispersion term, so can put a state that dispersion binds, as it does a large adsorbed molecule, far too high. This sort of step hasn't been checked against measurements on surfaces. With two or more ligands on the atom, one search alone can miss a far lower form. "], "members": [{"member": "amorphous ZrF₄", "note": "[Zr with 1 NH₃] → [vacancy] + ZrF₄(NH₃). Its own record lists a doubt.", "r²SCAN+rVV10": 3.41, "HSE06-D3(BJ)": 3.3, "rev-vdW-DF2": 2.79, "ωB97M-V": 3.38}, {"member": "β-ZrF₄(-111)", "note": "[Zr with 1 NH₃] → [vacancy] + ZrF₄(NH₃).", "r²SCAN+rVV10": 2.95, "HSE06-D3(BJ)": 2.59, "rev-vdW-DF2": 2.18, "RPBE": 0.44, "ωB97M-V": 2.91}, {"member": "β-ZrF₄(100)", "note": "[Zr with 1 NH₃] → [vacancy] + ZrF₄(NH₃).", "r²SCAN+rVV10": 3.99, "HSE06-D3(BJ)": 3.62, "rev-vdW-DF2": 3.03, "RPBE": 0.74, "ωB97M-V": 4.03}, {"member": "β-ZrF₄(100) with one added ZrF₄ unit", "note": "[Zr with 1 NH₃] → [vacancy] + ZrF₄(NH₃). It starts from a rebuilt surface, 0.06 eV below the prepared one in r²SCAN+rVV10, in which the Zr atom has 6 F as neighbours. HSE06-D3(BJ), rev-vdW-DF2 and above all RPBE put the prepared surface below the rebuilt one, which shifts their values wherever only one side is rebuilt. With 1 NH₃, 1 of the surface's own F has gone to a new site, and that state's energy includes this, on which the methods can differ much.", "r²SCAN+rVV10": 2.6, "HSE06-D3(BJ)": 2.16, "rev-vdW-DF2": 1.78, "RPBE": -0.24, "ωB97M-V": 2.56}]}, {"quantity": "the energy of the whole removal from this site, in eV", "methods_and_checks": ["A model of a step in thermal atomic layer etching. Materials and reagents are varied systematically, so this pair needn't be a known or workable etch. Each value is the energy of its equation's right side less the left, so a large positive one is a very unfavourable step. What isn't in square brackets is a gas. Each gas is the one written molecule, though some would condense or form dimers, as those of Al and Ga do strongly. Plane-wave PAW DFT, with no zero-point terms. Learned potentials proposed the structures, r²SCAN+rVV10 converged them, and any other method is a single point on those. RPBE has no dispersion term, so can put a state that dispersion binds, as it does a large adsorbed molecule, far too high. This sort of step hasn't been checked against measurements on surfaces. With two or more ligands on the atom, one search alone can miss a far lower form. "], "members": [{"member": "amorphous ZrF₄", "note": "[surface] + NH₃ → [vacancy] + ZrF₄(NH₃). Its own record lists a doubt.", "r²SCAN+rVV10": 1.92, "HSE06-D3(BJ)": 1.73, "ωB97M-V": 1.93}, {"member": "β-ZrF₄(-111)", "note": "[surface] + NH₃ → [vacancy] + ZrF₄(NH₃).", "r²SCAN+rVV10": 1.69, "HSE06-D3(BJ)": 1.42, "rev-vdW-DF2": 1.09, "RPBE": -0.16, "ωB97M-V": 1.69}, {"member": "β-ZrF₄(100)", "note": "[surface] + NH₃ → [vacancy] + ZrF₄(NH₃).", "r²SCAN+rVV10": 2.39, "HSE06-D3(BJ)": 2.1, "rev-vdW-DF2": 1.63, "RPBE": -0.03, "ωB97M-V": 2.44}, {"member": "β-ZrF₄(100) with one added ZrF₄ unit", "note": "[surface] + NH₃ → [vacancy] + ZrF₄(NH₃). It starts from a rebuilt surface, 0.06 eV below the prepared one in r²SCAN+rVV10, in which the Zr atom has 6 F as neighbours. HSE06-D3(BJ), rev-vdW-DF2 and above all RPBE put the prepared surface below the rebuilt one, which shifts their values wherever only one side is rebuilt.", "r²SCAN+rVV10": 1.04, "ωB97M-V": 1.07}]}]}